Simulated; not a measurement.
{"formula": "NaSr2AlAs3", "space_group": "C2/m", "property": "band gap", "method": {"name": "HSE06, without phonons or spin–orbit coupling, but for the values that name the coupling", "program": "dft", "known_error": "In our tests on 27 semiconductors to which it gave under 1 eV, HSE06 missed the measured gap by 0.2 eV on average."}, "notes": ["The change that spin–orbit coupling makes to the gap is from HSE06 made self-consistent with it.", "Coordinates of k are in the reciprocal axes of the conventional cell."], "values": {"band_gap_eV": 0.62, "gap_type": "direct", "valence_top_at": "zone-boundary point k = (1, 0, 0)", "conduction_bottom_at": "zone-boundary point k = (1, 0, 0)", "least_direct_gap_eV": 0.62, "band_gap_with_spin_orbit_eV": 0.6, "least_direct_gap_with_spin_orbit_eV": 0.6}, "structure": {"cell": {"a": 13.752, "b": 9.285, "c": 11.744, "beta": 106.72}, "sites": [["Na", "4g", 0, 0.2008, 0], ["Na", "4i", 0.1448, 0, 0.2336], ["Sr", "4e", 0.25, 0.25, 0], ["Sr", "4f", 0.25, 0.25, 0.5], ["Sr", "8j", 0.0298, 0.2766, 0.6852], ["Al", "4i", 0.1987, 0, 0.7333], ["Al", "4i", 0.4101, 0, 0.883], ["As", "4i", 0.0888, 0, 0.8641], ["As", "4i", 0.0923, 0, 0.5096], ["As", "4i", 0.4059, 0, 0.4846], ["As", "4i", 0.408, 0, 0.0975], ["As", "8j", 0.1824, 0.2918, 0.2279]], "relaxed_in": "r²SCAN+rVV10", "starting_structure": "a guess, made by putting other elements into another crystal's structure, and relaxing or resizing it with learned potentials"}, "ground_state": {"method": "r²SCAN+rVV10", "program": "dft", "energy_above_hull_meV_per_atom": 0, "band_gap_eV": 0.25, "magnetic_order": "none"}, "run_times": {"this_property": ["HSE06 single point with band energies, 2 runs (28 atoms, 18 k-points): 49 s (bands at 5 k-points) and 60 s (bands at 4 k-points) on 32 vCPUs (Intel Xeon).", "HSE06 single point with band energies, 2 runs (28 atoms, 9 k-points, bands at 5 k-points): 71 s to 1.8 min each on 16 vCPUs (Intel Xeon).", "r²SCAN+SOC single point with band energies (28 atoms, 18 k-points, with a search for the band edges over many further k-points): 36 s on 16 vCPUs (Intel Xeon).", "HSE06+SOC single point with band energies, 2 runs (28 atoms, 9 k-points): 3.2 min (bands at 1 k-point) and 5.4 min (bands at 5 k-points) on 32 vCPUs (Intel Xeon).", "r²SCAN single point (28 atoms, 18 k-points): 29 s on 4 vCPUs (Intel Xeon).", "r²SCAN single point (28 atoms, 72 k-points): 26 s on 16 vCPUs (Intel Xeon).", "r²SCAN single point with band energies, 2 runs (28 atoms, 30 k-points): 17 s (bands at 13 k-points) and 51 s (bands at 75 k-points) on 16 vCPUs (Intel Xeon).", "Together these used 7.0 vCPU-hours."]}}